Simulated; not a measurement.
{"series": "added HBr, on a rearranged form of bare monoclinic HfO₂(001)", "what_changes": "the coverage", "about": "These values are gathered from the members' own records, and the series may have further members that aren't given here. A pair of members is compared in the methods that have both. The methods disagree on it if two put it in opposite orders, each by more than any stated margin, and it's otherwise too close to tell if one is within that margin. Signs are counted likewise. A percentage is null where the mean size is within the margin. Agreement between methods doesn't show that they're right.", "quantities": [{"quantity": "the mean energy of HBr(g) → HBr(surface, split or whole), in eV", "methods_and_checks": ["r²SCAN+rVV10, on the lowest structures that a search on learned potentials and DFT's relaxations found. A mean or a change counts from the starting surface. RPBE, rev-vdW-DF2 and HSE06 are single points on the r²SCAN+rVV10 structures and lattice, and of those only rev-vdW-DF2 has dispersion. The cell keeps the untreated lattice, so a modified layer can be strained. Energies have no zero-point, thermal or spin–orbit terms, and none is a barrier. These values haven't been checked against measurements. The starting surface is a rearranged form, which a search with nothing added found below the surface as it was first made."], "members": [{"member": "0.9 per nm², or 1/4 for each (1×1) cell of the unreconstructed face", "note": "The added atoms lie on the surface, and break none of its back bonds. Still whole: 0 of the 1 HBr.", "r²SCAN+rVV10": -2.96, "RPBE": -1.92, "rev-vdW-DF2": -2.63, "HSE06": -2.51}, {"member": "2.8 per nm², or 3/4 for each (1×1) cell of the unreconstructed face", "note": "Back bonds broken in the cell: 1. Added atoms that lie beneath a neighbour, other than H on N, O or a halogen: 0. Still whole: 0 of the 3 HBr. New bonds among the surface's own atoms: 1 Hf–O.", "r²SCAN+rVV10": -2.21, "RPBE": -1.2, "rev-vdW-DF2": -1.92, "HSE06": -1.81}, {"member": "5.7 per nm², or 3/2 for each (1×1) cell of the unreconstructed face", "note": "Back bonds broken in the cell: 5. Added atoms that lie beneath a neighbour, other than H on N, O or a halogen: 0. Atoms other than H, N, O, S and halogens that lie over 1.2 Å from the starting places that they best match: 1 Hf (up to 5.8 Å; 1 lifted by over 1.5 Å, and at most 2.1). Still whole: 0 of the 6 HBr. New bonds among the surface's own atoms: 4 Hf–O. Formed, and still on the surface: 1 H₂O (1 bonded to an atom of the surface).", "r²SCAN+rVV10": -1.78, "RPBE": -0.91, "rev-vdW-DF2": -1.52, "HSE06": -1.46}, {"member": "8.5 per nm², or 9/4 for each (1×1) cell of the unreconstructed face", "note": "Back bonds broken in the cell: 5. Added atoms that lie beneath a neighbour, other than H on N, O or a halogen: 1. Atoms other than H, N, O, S and halogens that lie over 1.2 Å from the starting places that they best match: 1 Hf (up to 4.5 Å; 1 lifted by over 1.5 Å, and at most 2.5). Still whole: 1 of the 9 HBr. New bonds among the surface's own atoms: 3 Hf–O. These changes count from the rearranged start. Of the back bonds of the surface as it was first made it breaks fewer (4), so some may only undo that rearrangement. Formed, and still on the surface: 1 H₂O (1 bonded to an atom of the surface).", "r²SCAN+rVV10": -1.48, "RPBE": -0.62, "rev-vdW-DF2": -1.26, "HSE06": -1.13}, {"member": "11.4 per nm², or 3 for each (1×1) cell of the unreconstructed face", "note": "Back bonds broken in the cell: 10. Added atoms that lie beneath a neighbour, other than H on N, O or a halogen: 3. Atoms other than H, N, O, S and halogens that lie over 1.2 Å from the starting places that they best match: 2 Hf (up to 5.0 Å; 2 lifted by over 1.5 Å, and at most 4.2). Still whole: 0 of the 12 HBr. New bonds among the surface's own atoms: 3 Hf–O. Formed, and still on the surface: 2 H₂O (2 bonded to an atom of the surface).", "r²SCAN+rVV10": -1.27, "RPBE": -0.54, "rev-vdW-DF2": -1.08, "HSE06": -0.98}], "agreement": {"margin": 0.03, "all methods": {"on_each_member's_sign": {"agree": 5, "disagree": 0}, "on_each_pair's_order": {"agree": 10, "disagree": 0}}, "RPBE against r²SCAN+rVV10": {"on_each_member's_sign": {"agree": 5, "disagree": 0}, "on_each_pair's_order": {"agree": 10, "disagree": 0}, "mean_difference": 0.902, "mean_absolute_difference_as_percent_of_the_mean_size": 46.5, "mean_absolute_difference_in_changes_between_members_as_percent_of_their_mean_size": 18.7}, "rev-vdW-DF2 against r²SCAN+rVV10": {"on_each_member's_sign": {"agree": 5, "disagree": 0}, "on_each_pair's_order": {"agree": 10, "disagree": 0}, "mean_difference": 0.258, "mean_absolute_difference_as_percent_of_the_mean_size": 13.3, "mean_absolute_difference_in_changes_between_members_as_percent_of_their_mean_size": 8.5}, "HSE06 against r²SCAN+rVV10": {"on_each_member's_sign": {"agree": 5, "disagree": 0}, "on_each_pair's_order": {"agree": 10, "disagree": 0}, "mean_difference": 0.362, "mean_absolute_difference_as_percent_of_the_mean_size": 18.7, "mean_absolute_difference_in_changes_between_members_as_percent_of_their_mean_size": 9.7}}}, {"quantity": "the rise of the vacuum level over the slab's inside, in eV", "methods_and_checks": [{"for": ["0.9 per nm², or 1/4 for each (1×1) cell of the unreconstructed face"], "about": "r²SCAN+rVV10, on the lowest structures that a search on learned potentials and DFT's relaxations found. A mean or a change counts from the starting surface. RPBE, rev-vdW-DF2 and HSE06 are single points on the r²SCAN+rVV10 structures and lattice, and of those only rev-vdW-DF2 has dispersion. The cell keeps the untreated lattice, so a modified layer can be strained. Energies have no zero-point, thermal or spin–orbit terms, and none is a barrier. These values haven't been checked against measurements. The starting surface is a rearranged form, which a search with nothing added found below the surface as it was first made."}, {"for": ["2.8 per nm², or 3/4 for each (1×1) cell of the unreconstructed face", "5.7 per nm², or 3/2 for each (1×1) cell of the unreconstructed face", "8.5 per nm², or 9/4 for each (1×1) cell of the unreconstructed face", "11.4 per nm², or 3 for each (1×1) cell of the unreconstructed face"], "about": "r²SCAN+rVV10, on the lowest structures that a search on learned potentials and DFT's relaxations found. A mean or a change counts from the starting surface. RPBE, rev-vdW-DF2 and HSE06 are single points on the r²SCAN+rVV10 structures and lattice, and of those only rev-vdW-DF2 has dispersion. The cell keeps the untreated lattice, so a modified layer can be strained. Energies have no zero-point, thermal or spin–orbit terms, and none is a barrier. These values haven't been checked against measurements. The starting surface is a rearranged form, which a search with nothing added found below the surface as it was first made. A rebuilt layer's shift of levels depends on the structure that its search ended in, which all the methods share. In 76 such layers a second search moved it by a mean 22% (0.24 eV) in r²SCAN+rVV10, and by up to 2 eV, with a change of sign. It moved 78 plain overlayers' shifts by a mean 4%, and seven of those by 0.05 to 0.5 eV."}], "members": [{"member": "0.9 per nm², or 1/4 for each (1×1) cell of the unreconstructed face", "r²SCAN+rVV10": -0.28, "RPBE": -0.26, "rev-vdW-DF2": -0.29, "HSE06": -0.28}, {"member": "2.8 per nm², or 3/4 for each (1×1) cell of the unreconstructed face", "r²SCAN+rVV10": -0.01, "RPBE": 0.02, "rev-vdW-DF2": -0.05, "HSE06": -0.01}, {"member": "5.7 per nm², or 3/2 for each (1×1) cell of the unreconstructed face", "r²SCAN+rVV10": 0.06, "RPBE": 0.12, "rev-vdW-DF2": 0.0, "HSE06": 0.03}, {"member": "8.5 per nm², or 9/4 for each (1×1) cell of the unreconstructed face", "r²SCAN+rVV10": 0.38, "RPBE": 0.42, "rev-vdW-DF2": 0.28, "HSE06": 0.37}, {"member": "11.4 per nm², or 3 for each (1×1) cell of the unreconstructed face", "r²SCAN+rVV10": 0.38, "RPBE": 0.43, "rev-vdW-DF2": 0.28, "HSE06": 0.39}], "agreement": {"margin": 0.03, "all methods": {"on_each_member's_sign": {"agree": 3, "disagree": 0, "too_close_to_tell": 2}, "on_each_pair's_order": {"agree": 9, "disagree": 0, "too_close_to_tell": 1}}, "RPBE against r²SCAN+rVV10": {"on_each_member's_sign": {"agree": 4, "disagree": 0, "too_close_to_tell": 1}, "on_each_pair's_order": {"agree": 9, "disagree": 0, "too_close_to_tell": 1}, "mean_difference": 0.04, "mean_absolute_difference_as_percent_of_the_mean_size": 18.0, "mean_absolute_difference_in_changes_between_members_as_percent_of_their_mean_size": 5.8}, "rev-vdW-DF2 against r²SCAN+rVV10": {"on_each_member's_sign": {"agree": 3, "disagree": 0, "too_close_to_tell": 2}, "on_each_pair's_order": {"agree": 9, "disagree": 0, "too_close_to_tell": 1}, "mean_difference": -0.062, "mean_absolute_difference_as_percent_of_the_mean_size": 27.9, "mean_absolute_difference_in_changes_between_members_as_percent_of_their_mean_size": 14.0}, "HSE06 against r²SCAN+rVV10": {"on_each_member's_sign": {"agree": 3, "disagree": 0, "too_close_to_tell": 2}, "on_each_pair's_order": {"agree": 9, "disagree": 0, "too_close_to_tell": 1}, "mean_difference": -0.006, "mean_absolute_difference_as_percent_of_the_mean_size": 4.5, "mean_absolute_difference_in_changes_between_members_as_percent_of_their_mean_size": 5.3}}}, {"quantity": "the energy to take off H₂O(g), in eV", "methods_and_checks": ["r²SCAN+rVV10. Each value is one local removal from the lowest structure that a search found, with ligands from within 5 Å. What stays behind was only relaxed, so a value is an upper bound, and can jump by several eV between members with the atom that was within reach and how well its hole heals. All the methods share those structures, so their agreement doesn't make such a jump a trend in etching. None has been checked against a measurement. RPBE, rev-vdW-DF2 and HSE06 are single points on the r²SCAN+rVV10 structures and lattice, and of those only rev-vdW-DF2 has dispersion. The cell keeps the untreated lattice, so a modified layer can be strained. Energies have no zero-point, thermal or spin–orbit terms, and none is a barrier."], "members": [{"member": "2.8 per nm², or 3/4 for each (1×1) cell of the unreconstructed face", "note": "Bonds cut: 2 Hf–O and 1 O–H. It had 1 of its 2 ligands, and took 1 from other atoms.", "r²SCAN+rVV10": 1.75, "RPBE": 0.75, "rev-vdW-DF2": 1.51, "HSE06": 1.36}, {"member": "5.7 per nm², or 3/2 for each (1×1) cell of the unreconstructed face", "note": "Bonds cut: 1 Hf–O. It had 2 of its 2 ligands already.", "r²SCAN+rVV10": 1.19, "RPBE": 0.41, "rev-vdW-DF2": 1.0, "HSE06": 0.84}, {"member": "8.5 per nm², or 9/4 for each (1×1) cell of the unreconstructed face", "note": "Bonds cut: 1 Hf–O and 2 O–H. It had 2 of its 2 ligands, but by the net change it left 1 of those behind, and took 1 from other atoms.", "r²SCAN+rVV10": 1.01, "RPBE": -0.08, "rev-vdW-DF2": 0.84, "HSE06": 0.55}, {"member": "11.4 per nm², or 3 for each (1×1) cell of the unreconstructed face", "note": "Bonds cut: 1 Hf–O. It had 2 of its 2 ligands already.", "r²SCAN+rVV10": 1.21, "RPBE": 0.32, "rev-vdW-DF2": 1.0, "HSE06": 0.85}], "agreement": {"margin": 0.03, "all methods": {"on_each_member's_sign": {"agree": 3, "disagree": 1}, "on_each_pair's_order": {"agree": 5, "disagree": 0, "too_close_to_tell": 1}}, "RPBE against r²SCAN+rVV10": {"on_each_member's_sign": {"agree": 3, "disagree": 1}, "on_each_pair's_order": {"agree": 5, "disagree": 0, "too_close_to_tell": 1}, "mean_difference": -0.94, "mean_absolute_difference_as_percent_of_the_mean_size": 72.9, "mean_absolute_difference_in_changes_between_members_as_percent_of_their_mean_size": 46.4}, "rev-vdW-DF2 against r²SCAN+rVV10": {"on_each_member's_sign": {"agree": 4, "disagree": 0}, "on_each_pair's_order": {"agree": 5, "disagree": 0, "too_close_to_tell": 1}, "mean_difference": -0.202, "mean_absolute_difference_as_percent_of_the_mean_size": 15.7, "mean_absolute_difference_in_changes_between_members_as_percent_of_their_mean_size": 10.3}, "HSE06 against r²SCAN+rVV10": {"on_each_member's_sign": {"agree": 4, "disagree": 0}, "on_each_pair's_order": {"agree": 5, "disagree": 0, "too_close_to_tell": 1}, "mean_difference": -0.39, "mean_absolute_difference_as_percent_of_the_mean_size": 30.2, "mean_absolute_difference_in_changes_between_members_as_percent_of_their_mean_size": 16.1}}}, {"quantity": "the energy to take off HfBr₄(g), in eV", "methods_and_checks": ["r²SCAN+rVV10. Each value is one local removal from the lowest structure that a search found, with ligands from within 5 Å. What stays behind was only relaxed, so a value is an upper bound, and can jump by several eV between members with the atom that was within reach and how well its hole heals. All the methods share those structures, so their agreement doesn't make such a jump a trend in etching. None has been checked against a measurement. RPBE, rev-vdW-DF2 and HSE06 are single points on the r²SCAN+rVV10 structures and lattice, and of those only rev-vdW-DF2 has dispersion. The cell keeps the untreated lattice, so a modified layer can be strained. Energies have no zero-point, thermal or spin–orbit terms, and none is a barrier."], "members": [{"member": "5.7 per nm², or 3/2 for each (1×1) cell of the unreconstructed face", "note": "Bonds cut: 3 Hf–O and 3 Hf–Br. It had 3 of its 4 ligands, and took 1 from other atoms.", "r²SCAN+rVV10": 4.06, "RPBE": 1.02, "rev-vdW-DF2": 3.32, "HSE06": 2.74}, {"member": "8.5 per nm², or 9/4 for each (1×1) cell of the unreconstructed face", "note": "Bonds cut: 2 Hf–O and 2 Hf–Br. It had 4 of its 4 ligands already. With the rest in its lowest known form it would be 2.30 eV in r²SCAN+rVV10.", "r²SCAN+rVV10": 3.15, "RPBE": 0.12, "rev-vdW-DF2": 2.66, "HSE06": 1.6}, {"member": "11.4 per nm², or 3 for each (1×1) cell of the unreconstructed face", "note": "Bonds cut: 1 Hf–O and 2 Hf–Br. It had 4 of its 4 ligands already.", "r²SCAN+rVV10": 2.5, "RPBE": 0.26, "rev-vdW-DF2": 2.13, "HSE06": 1.29}], "agreement": {"margin": 0.03, "all methods": {"on_each_member's_sign": {"agree": 3, "disagree": 0}, "on_each_pair's_order": {"agree": 2, "disagree": 1}}, "RPBE against r²SCAN+rVV10": {"on_each_member's_sign": {"agree": 3, "disagree": 0}, "on_each_pair's_order": {"agree": 2, "disagree": 1}, "mean_difference": -2.77, "mean_absolute_difference_as_percent_of_the_mean_size": 85.6, "mean_absolute_difference_in_changes_between_members_as_percent_of_their_mean_size": 51.3}, "rev-vdW-DF2 against r²SCAN+rVV10": {"on_each_member's_sign": {"agree": 3, "disagree": 0}, "on_each_pair's_order": {"agree": 3, "disagree": 0}, "mean_difference": -0.533, "mean_absolute_difference_as_percent_of_the_mean_size": 16.5, "mean_absolute_difference_in_changes_between_members_as_percent_of_their_mean_size": 23.7}, "HSE06 against r²SCAN+rVV10": {"on_each_member's_sign": {"agree": 3, "disagree": 0}, "on_each_pair's_order": {"agree": 3, "disagree": 0}, "mean_difference": -1.36, "mean_absolute_difference_as_percent_of_the_mean_size": 42.0, "mean_absolute_difference_in_changes_between_members_as_percent_of_their_mean_size": 21.8}}}]}